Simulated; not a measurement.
{"property": "nucleation of a metal on a surface: a small cluster, flat against heaped", "metal": "Mg", "atoms": 4, "substrate": "bare tetragonal W₂N(001), of the β-Mo₂N type", "series": ["Mg clusters on bare tetragonal W₂N(001), of the β-Mo₂N type, by the number of atoms", "Clusters of 4 atoms on bare tetragonal W₂N(001), of the β-Mo₂N type, by the metal", "Clusters of 4 Mg atoms, by the substrate"], "slab": "The slab was cut from the bulk crystal, with 4 atomic layers. The lowest 2 are held at the bulk's places. Its cell has 96 atoms. This ordered crystal is a model of the cubic phase, whose N atoms are disordered. So a structure in which the slab's atoms have moved far can count some of that gain as binding.", "method": "Plane-wave PAW DFT, with a dipole correction, a 3×3 k-mesh and 0.15 eV of Gaussian smearing, from which the energies are extrapolated to none. PBEsol (cutoff 510 eV) chose the structures. r²SCAN+rVV10 (510 eV) and RPBE (510 eV) relaxed those again wherever they give a value, with no wider search. All are on r²SCAN+rVV10's lattice. In the DFT code each final energy had a search for lower electronic states with collinear spins, which doesn't try every magnetic order. There is no spin–orbit, zero-point or thermal term, and no vibrations were calculated. The free atom is in each method's lowest state, which needn't be the real atom's.", "search": "The learned potentials PET-MAD-S v1.6.0 and PET-OMat-S v1.0.0 (with D3) and a third one relaxed 470 random, grown and altered starts, and any that split or came within 4.3 Å of its periodic image was dropped. PBEsol at 450 eV on a 2×2 k-mesh shifted off Γ began to relax 15 of their low structures, and went on with 8, of which 2 had the full settings. A potential also chose some of the relaxations' steps, but every structure here ends on DFT's own forces (at most 0.06 eV/Å, or 0.08 in the other relaxed methods).", "definitions": "A cluster is heaped if an atom sits on top of others, or stands over 1.2 Å above one and clearly further from the slab, so an upright one counts. Any other is called flat, and can be tilted, puckered or even three-dimensional. Either may be a saddle. One under which a bond of the slab has parted counts apart, as reacted. Reactions, alloying and defects weren't searched for. But for their difference, the energies are of the lower of flat and heaped, and a positive binding is a gain.", "known_errors": "This method missed our own marks against measurements. In r²SCAN+rVV10, dimers' binding on metals had a median error of 47% (0.09 eV; always guessing the measured median gives 34%), too strong in 6 of 14, with the right sign in 10 of 11 changes over 0.1 eV. Lone atoms' binding, nearly all on metals, had a median error of 26% (0.53 eV; always guessing the measured median gives 15%), too strong in 21 of 26, with the right sign in 48 of 62 changes over 0.1 eV. Whether the flat cluster of six is the lower gave the observed wetting in 50 of 59 pairs, and wrongly said 'wets' in 9 and 'does not wet' in 0, while guessing that metals alone are wetted gets 50. No nitride, silica or passivated face was among these. A search of twice the effort from another seed, on 25 random pairs of this sort, ended over 0.1 eV lower for 8 of 129 structures and as much higher for 1 (by at most 1.2 eV, or 11% of that one's binding against free atoms). It found 6 forms that the first hadn't, and missed 3. With a denser mesh (and a metal one layer thicker) or a wider sheet, the binding per atom of 12 clusters of four against free atoms moved by at most 0.09 eV (2%). Heaped less flat moved by at most 0.11 eV (10% of its mean size), but for one case whose new search missed the lowest heap, by 2.0 eV.", "doubts": ["Some of these results are doubtful; see the notes after them."], "energies_eV": {"binding per atom, against lone adatoms": {"PBEsol": 0.27, "r²SCAN+rVV10": 0.32, "RPBE": 0.31}, "binding of the last atom, against a lone adatom": {"PBEsol": 0.5, "r²SCAN+rVV10": 0.67, "RPBE": 0.58}, "energy per atom over the bulk metal": {"PBEsol": -0.64, "r²SCAN+rVV10": -0.72, "RPBE": -0.41}, "binding per atom, against free atoms": {"PBEsol": 2.36, "r²SCAN+rVV10": 2.54, "RPBE": 1.74}, "binding against two clusters, of 2 and 2 atoms": {"PBEsol": 0.7, "r²SCAN+rVV10": 0.81, "RPBE": 0.73}}, "agreement_on_the_sign": {"binding per atom, against lone adatoms": "all 3 methods agree"}, "forms_not_found": {"heaped": "Of the heaped structures that PBEsol followed, 6 became flat."}, "structures_in_PBEsol": {"surface_cell_ang": [[12.1, 0.0], [0.0, 12.1]], "flat": {"shape": "planar", "raised_atoms": 0, "distances_between_neighbours_ang": [3.12, 3.12, 3.13, 3.13], "each_atom's_nearest_in_the_slab_ang": ["N 2.13", "W 2.87, W 2.87, W 2.92, W 2.96", "W 2.87, W 2.87, W 2.91, W 2.96", "N 2.13"], "heights_over_the_clean_slab's_highest_atom_but_H_ang": [1.82, 1.7, 1.7, 1.82], "largest_move_of_a_slab_atom_but_H_ang": 0.31, "bader_charge_e": 4.39, "atoms'_Hirshfeld_moments_muB": [0.0, 0.0, 0.0, 0.0], "moment_of_the_cell_muB": 0.0, "work_function_eV": 3.59, "binding_within_the_cluster_lifted_off_and_frozen_eV": 0.6, "binding_of_that_frozen_cluster_to_the_slab_eV": 8.83, "distance_to_its_periodic_image_ang": 9.0, "atoms_from_its_middle_ang": ["Mg -1.64 1.65 0.06", "Mg 1.47 1.47 -0.06", "Mg -1.48 -1.48 -0.06", "Mg 1.65 -1.64 0.06"], "nearest_slab_atoms_ang": ["N -1.54 1.54 -2.06", "N 1.54 -1.54 -2.06", "W -0.07 -3.10 -1.97", "W -3.10 -0.07 -1.97", "W 0.07 3.10 -1.97", "W 3.10 0.07 -1.97", "W 0.00 0.00 -2.10", "W -3.03 3.03 -2.12", "W 3.03 -3.04 -2.12", "W 3.02 3.02 -2.06", "W -3.02 -3.02 -2.06"]}}, "lone_adatom": {"binding_against_the_free_atom_eV": {"PBEsol": 2.09, "r²SCAN+rVV10": 2.21, "RPBE": 1.43}, "in_PBEsol": {"each_atom's_nearest_in_the_slab_ang": ["W 2.88, W 2.88, W 2.92, W 2.92"], "heights_over_the_clean_slab's_highest_atom_but_H_ang": [1.69], "largest_move_of_a_slab_atom_but_H_ang": 0.07, "bader_charge_e": 1.01, "atoms'_Hirshfeld_moments_muB": [0.0], "moment_of_the_cell_muB": 0.0, "work_function_eV": 3.87}}, "free_atom's_unpaired_electrons": {"PBEsol": 0.0, "r²SCAN+rVV10": 0.0, "RPBE": 0.0}, "bulk_metal_cohesive_energy_eV": {"PBEsol": 1.72, "r²SCAN+rVV10": 1.82, "RPBE": 1.33}, "clean_slab_in_PBEsol": {"work_function_eV": 4.0}, "other_runs": "Those of the lone adatom, the clean slab and the other references are in this pair's record of two atoms, and each smaller cluster's in its own.", "notes_on_the_results": {"doubts": ["With 4 Mg a learned potential gave a lower structure that came too near its periodic image, such as an endless chain, so a larger cell may hold a lower and longer shape.", "The program questioned the state or energy of the lone adatom in r²SCAN+rVV10 (unconfirmed_state) and the flat cluster of 3 in r²SCAN+rVV10 (unconfirmed_state).", "The clean slab is magnetic in r²SCAN+rVV10, which may be an artefact, and the energies there include whatever of that magnetism the metal quenches."]}, "run_times": ["relaxations with a learned potential, and not DFT, 4 runs (100 atoms): 1 to 26 s each on one shared H100.", "search for a cluster's structures on the learned potential PET-MAD-S v1.6.0 (100 atoms): 358 s on 8 vCPUs (Intel Xeon).", "search for a cluster's structures on the learned potential PET-OMat-S v1.0.0 (100 atoms): 337 s on 8 vCPUs (Intel Xeon).", "PBEsol points of a first look at a cluster, in the DFT code, 5 runs (100 atoms): 10 to 11 s each on one H100.", "PBEsol points of a first look at a cluster (first steps chosen on PET-MAD-S v1.6.0, corrected to them), in the DFT code, 3 runs (100 atoms): 19 to 20 s each on one H100.", "PBEsol points of a first look at a cluster (first steps chosen on PET-OMat-S v1.0.0, corrected to them), in the DFT code, 7 runs (100 atoms): 16 to 17 s each on one H100.", "PBEsol points that relax a cluster (first steps chosen on PET-OMat-S v1.0.0, corrected to them), in the DFT code, 5 runs (100 atoms): 15 to 32 s each on one H100.", "PBEsol points that relax a cluster (first steps chosen on PET-MAD-S v1.6.0, corrected to them), in the DFT code, 2 runs (100 atoms): 21 to 39 s each on one H100.", "PBEsol points that relax a cluster, with the search for lower states (first steps chosen on PET-OMat-S v1.0.0, corrected to them), in the DFT code (100 atoms): 43 s on one H100.", "PBEsol points that relax a cluster, with the search for lower states (first steps chosen on PET-MAD-S v1.6.0, corrected to them), in the DFT code (100 atoms): 75 s on one H100.", "r²SCAN+rVV10 points that relax a cluster, with the search for lower states (first steps chosen on PET-OMat-S v1.0.0, corrected to them), in the DFT code (100 atoms): 101 s on one H100.", "RPBE points that relax a cluster, with the search for lower states (first steps chosen on PET-OMat-S v1.0.0, corrected to them), in the DFT code (100 atoms): 44 s on one H100.", "PBEsol single points of a cluster lifted off its slab, with the search for lower states, in the DFT code (4 atoms): 10 s on one H100."]}